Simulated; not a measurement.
{"property": "nucleation of a metal on a surface: a small cluster", "metal": "Au", "atoms": 3, "substrate": "4H-SiC(0001), with one H on each top Si atom", "series": ["Au clusters on 4H-SiC(0001), with one H on each top Si atom, by the number of atoms", "Clusters of 3 atoms on 4H-SiC(0001), with one H on each top Si atom, by the metal", "Clusters of 3 Au atoms, by the substrate"], "slab": "The slab was cut from the bulk crystal, with 4 bilayers and an H-capped back. The lowest bilayer and its H are held. Its cell has 120 atoms. It ends on a hexagonally stacked bilayer, which is one of this polytype's two sorts of terrace.", "method": "Plane-wave PAW DFT, with a dipole correction, a 2×2 k-mesh and 0.03 eV of Gaussian smearing, from which the energies are extrapolated to none. r²SCAN+rVV10 (cutoff 510 eV) chose the structures. PBEsol (510 eV) and rev-vdW-DF2 (510 eV) relaxed those again wherever they give a value, with no wider search. All are on r²SCAN+rVV10's lattice. In the DFT code each final energy had a search for lower electronic states with collinear spins, which doesn't try every magnetic order. There is no spin–orbit, zero-point or thermal term, and no vibrations were calculated. The free atom is in each method's lowest state, which needn't be the real atom's.", "search": "The learned potentials PET-MAD-S v1.6.0 and PET-OMat-S v1.0.0 (with D3) and a third one relaxed 530 random, grown and altered starts, and any that split or came within 4.3 Å of its periodic image was dropped. r²SCAN+rVV10 at 450 eV on a 1×1 k-mesh shifted off Γ began to relax 8 of their low structures, and went on with 1, of which 1 had the full settings. A potential also chose some of the relaxations' steps, but every structure here ends on DFT's own forces (at most 0.06 eV/Å, or 0.08 in the other relaxed methods).", "definitions": "On the learned potentials most of this metal's clusters break bonds of this surface, so flat and heaped ones aren't compared. The energies are of the lowest structure that was met by relaxing clusters onto the surface, and include any reaction, so the binding against free atoms is only a lower bound. A positive binding is a gain.", "known_errors": "This method missed our own marks against measurements. In r²SCAN+rVV10, dimers' binding on metals had a median error of 47% (0.09 eV; always guessing the measured median gives 34%), too strong in 6 of 14, with the right sign in 10 of 11 changes over 0.1 eV. Lone atoms' binding, nearly all on metals, had a median error of 26% (0.53 eV; always guessing the measured median gives 15%), too strong in 21 of 26, with the right sign in 48 of 62 changes over 0.1 eV. Whether the flat cluster of six is the lower gave the observed wetting in 50 of 59 pairs, and wrongly said 'wets' in 9 and 'does not wet' in 0, while guessing that metals alone are wetted gets 50. No nitride, silica or passivated face was among these. A search of twice the effort from another seed, on 5 random pairs of this sort, ended over 0.1 eV lower for 3 of 10 structures and as much higher for 1 (by at most 0.6 eV, or 4% of that one's binding against free atoms).", "doubts": ["Some of these results are doubtful; see the notes after them."], "energies_eV": {"binding per atom, against lone adatoms": {"r²SCAN+rVV10": 1.01, "PBEsol": 1.05, "rev-vdW-DF2": 0.98}, "energy per atom over the bulk metal": {"r²SCAN+rVV10": 1.53, "PBEsol": 1.38, "rev-vdW-DF2": 1.35}, "binding per atom, against free atoms": {"r²SCAN+rVV10": 2.29, "PBEsol": 2.35, "rev-vdW-DF2": 2.02}}, "agreement_on_the_sign": {"binding per atom, against lone adatoms": "all 3 methods agree"}, "structures_in_r²SCAN+rVV10": {"surface_cell_ang": [[10.65, 0.0], [-5.33, 9.22]], "lowest": {"shape": "planar", "distances_between_neighbours_ang": [2.64, 2.64], "each_atom's_nearest_in_the_slab_ang": ["H 1.96, Si 2.32", "H 1.96, Si 2.33", "H 1.68, H 1.68"], "heights_over_the_clean_slab's_highest_atom_but_H_ang": [2.33, 2.33, 4.3], "slab_bonds_parted": {"H–Si": 2}, "largest_move_of_a_slab_atom_but_H_ang": 0.04, "bader_charge_e": -0.71, "atoms'_Hirshfeld_moments_muB": [0.1, 0.1, 0.3], "moment_of_the_cell_muB": 1.0, "highest_filled_and_lowest_empty_level_on_the_mesh_from_the_vacuum_eV": [-5.83, -5.72], "binding_within_the_cluster_lifted_off_and_frozen_eV": 3.75, "binding_of_that_frozen_cluster_to_the_slab_eV": 3.11, "distance_to_its_periodic_image_ang": 7.8, "atoms_from_its_middle_ang": ["Au 1.53 0.87 -0.65", "Au -1.52 -0.88 -0.66", "Au -0.01 0.01 1.31"], "nearest_slab_atoms_ang": ["H -1.47 -0.82 1.30", "H 1.44 0.85 1.31", "Si 1.36 0.80 -2.97", "Si -1.35 -0.77 -2.98", "H -3.98 -2.30 -1.50", "H 4.00 2.30 -1.50", "H -1.35 -3.83 -1.50", "H 4.01 -0.73 -1.50", "H -4.00 0.80 -1.50", "H 1.33 3.87 -1.50", "H 1.35 -2.31 -1.48", "H -1.34 2.33 -1.50", "C -2.22 -2.31 -3.63", "C 3.13 0.78 -3.63"]}}, "lone_adatom": {"binding_against_the_free_atom_eV": {"r²SCAN+rVV10": 1.27, "PBEsol": 1.3, "rev-vdW-DF2": 1.03}, "in_r²SCAN+rVV10": {"each_atom's_nearest_in_the_slab_ang": ["H 1.62, Si 2.36"], "heights_over_the_clean_slab's_highest_atom_but_H_ang": [2.36], "slab_bonds_parted": {"H–Si": 1}, "largest_move_of_a_slab_atom_but_H_ang": 0.01, "bader_charge_e": -0.42, "atoms'_Hirshfeld_moments_muB": [-0.4], "moment_of_the_cell_muB": -1.0, "highest_filled_and_lowest_empty_level_on_the_mesh_from_the_vacuum_eV": [-5.76, -4.53]}}, "free_atom's_unpaired_electrons": {"r²SCAN+rVV10": 1.0, "PBEsol": 1.0, "rev-vdW-DF2": 1.0, "HSE06+D3(BJ)": 1.0}, "bulk_metal_cohesive_energy_eV": {"r²SCAN+rVV10": 3.82, "PBEsol": 3.73, "rev-vdW-DF2": 3.37}, "clean_slab_in_r²SCAN+rVV10": {"band_edges_from_the_vacuum_on_a_3x3_mesh_through_Gamma_eV": [-6.13, -3.29]}, "other_runs": "Those of the lone adatom, the clean slab and the other references are in this pair's record of two atoms, and each smaller cluster's in its own.", "notes_on_the_results": {"doubts": ["On the learned potentials, bonds of the slab parted under 75% of the clusters of four that were let down on it. Such structures are many, so a lower one may well have been missed, for the lone adatom too."]}, "run_times": ["relaxations with a learned potential, and not DFT, 2 runs (123 atoms): 12 to 21 s each on one shared H100.", "search for a cluster's structures on the learned potential PET-MAD-S v1.6.0 (123 atoms): 972 s on 8 vCPUs (Intel Xeon).", "search for a cluster's structures on the learned potential PET-OMat-S v1.0.0 (123 atoms): 1,186 s on 8 vCPUs (AMD EPYC).", "r²SCAN+rVV10 points of a first look at a cluster, in the DFT code, 6 runs (123 atoms): 71 to 217 s each on 8 vCPUs (AMD EPYC, AMD EPYC 9755, Intel Xeon).", "r²SCAN+rVV10 points of a first look at a cluster (first steps chosen on PET-MAD-S v1.6.0, corrected to them), in the DFT code (123 atoms): 148 s on 8 vCPUs (Intel Xeon).", "r²SCAN+rVV10 points of a first look at a cluster (first steps chosen on PET-OMat-S v1.0.0, corrected to them), in the DFT code (123 atoms): 149 s on 8 vCPUs (AMD EPYC 9755).", "r²SCAN+rVV10 points that relax a cluster (first steps chosen on PET-OMat-S v1.0.0, corrected to them), in the DFT code (123 atoms): 165 s on 8 vCPUs (Intel Xeon).", "r²SCAN+rVV10 points that relax a cluster, with the search for lower states (first steps chosen on PET-OMat-S v1.0.0, corrected to them), in the DFT code (123 atoms): 511 s on 16 vCPUs (AMD EPYC 9755).", "PBEsol points that relax a cluster, with the search for lower states (first steps chosen on PET-OMat-S v1.0.0, corrected to them), in the DFT code (123 atoms): 1,082 s on 16 vCPUs (Intel Xeon).", "rev-vdW-DF2 points that relax a cluster, with the search for lower states (first steps chosen on PET-OMat-S v1.0.0, corrected to them), in the DFT code (123 atoms): 388 s on 16 vCPUs (Intel Xeon).", "r²SCAN+rVV10 single points of a cluster lifted off its slab, with the search for lower states, in the DFT code (3 atoms): 92 s on 8 vCPUs (AMD EPYC 9755)."]}